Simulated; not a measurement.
{"property": "how strain changes a point defect's energies", "host": "crystalline InGaZnO4 with Ga and Zn ordered", "formula": "InGaZnO4", "defect": "Zn on a site of In", "symbol": "Zn_In", "method": "Plane-wave PAW DFT, in a supercell of 168 sites with one k-point away from Γ, Gaussian smearing of 0.01 eV and no symmetry, at 0 K and without vibrations, dispersion or spin–orbit coupling. Each charge starts from its own lowest site, structure and spin, which a search of many sites, rebonded shapes and random moves had found in r²SCAN and HSE06, without strain. HSE06 relaxed the atoms to 0.005 eV/Å without strain, and to 0.01 at each strain of the series. DD-r²SCAN, r²SCAN and HSEsol each moved the atoms again, without strain. Each method has its own lattice and elastic constants, and its cutoff's middle is 510 eV in HSE06, 570 eV in DD-r²SCAN, 570 eV in r²SCAN and 570 eV in HSEsol. DD-r²SCAN is a dielectric-dependent global hybrid on r²SCAN, whose 24.7% of exact exchange is the inverse of r²SCAN's optical permittivity. Each relaxed cell was searched for lower electronic states, with an open shell's net spin held. A strained one starts from the unstrained structure and magnetic order, so another form may come lower under strain. Dipoles come from the stress less the perfect supercell's, averaged over the defect's own symmetry. Charged formation energies have Kumagai and Oba's correction, with r²SCAN's static permittivity and its slope in the strain. Their dipoles take the band edge's own slope, in place of the program's estimated offset.", "known_error": "Against measurements, and as a share of their mean size, HSE06 missed the volumes of 12 dopants in Si, Ge, GaAs and diamond by 20% on average, the pressure shifts of 16 levels in Si, Ge, GaAs and InP by 19%, and the traceless dipoles of 6 defects in Si and diamond by 26%, with every clear sign right. Most of those levels' shifts are largely the band's own. No other host was checked, and so no oxide or nitride.", "definitions": "Strain and stress are positive in tension. The conventional cell's a lies along x and its b in the plane of x and y, and tensors are listed as xx, yy, zz, yz, xz and xy. The elastic dipole is minus the formation energy's slope in the strain, with the atoms' chemical potentials fixed. The relaxation volume is that energy's slope in the pressure, where 1 Å³ is 6.24 meV/GPa. It's the crystal's change of volume at a fixed number of sites. An atom's listed neighbours are only its nearest, and may leave out bonds that are over about a tenth longer. A charged defect's values depend on where its electrons go, and have the Fermi level tied to the valence band's top unless they name the conduction band. Where a strain splits either edge, dipoles and slopes take its mean, while the series takes the highest valence state and the lowest conduction one. Under biaxial strain the crystal is a film on the named plane with a free face, and under uniaxial stress a bar along the named direction with free sides, both by linear elasticity. The values hold only for the printed form and its copies under the host's symmetry. Any form on an unlike site or along an unlike bond wasn't strained, though it can lie close in energy and have slopes of the other sign.", "notes": ["All the methods share a supercell and k-point that needn't have the host's symmetry. Where an unpaired electron has nearly equal orbitals to choose from, that can pick one or turn the dipole.", "r²SCAN has no value for the charge +1, since a carrier spread over the supercell.", "At a biaxial strain of +2% in HSE06, the charge +1 may have changed its form, as its spin moved."], "host_crystal": {"space_group": "P2/m", "a_b_c_Å": {"HSE06": [5.751, 3.292, 8.862], "DD-r²SCAN": [5.718, 3.272, 8.774], "r²SCAN": [5.758, 3.296, 8.828], "HSEsol": [5.709, 3.269, 8.758]}, "β_in_HSE06_degrees": 103.1, "volume_per_atom_Å3": {"HSE06": 11.67, "DD-r²SCAN": 11.42, "r²SCAN": 11.65, "HSEsol": 11.37}, "bulk_modulus_GPa": {"HSE06": 171, "DD-r²SCAN": 189, "r²SCAN": 176, "HSEsol": 187}, "elastic_constants_in_HSE06_GPa": {"C11": 278, "C12": 146, "C13": 133, "C15": 8, "C22": 283, "C23": 132, "C25": -10, "C33": 206, "C35": 2, "C44": 73, "C46": -11, "C55": 71, "C66": 66}, "band_gap_eV": {"HSE06": 3.03, "DD-r²SCAN": 4.2, "r²SCAN": 1.79, "HSEsol": 3.04}, "gap_under_pressure_meV_per_GPa": {"HSE06": 23.1, "DD-r²SCAN": 23.0, "r²SCAN": 19.7, "HSEsol": 22.7}, "dipole_to_add_per_unit_charge_for_the_conduction_band_in_HSE06_eV": [6.1, 8.3, 1.0, 0.0, 0.0, 0.0]}, "states": [{"charge": 1, "net_spin_μB": 2, "structure_in_HSE06": {"point_group_within_0.04_Å": "m", "in_words": "One Zn has 6 O at 2.03 to 2.24 Å, and lies on a site of In, which in the perfect crystal has 6 neighbours at a mean 2.19 Å. The largest moments, in μB, are 0.51 on O, 0.51 on O, 0.22 on O and 0.20 on O.", "nearest_atoms_Å": ["Zn 0.00 0.00 0.00", "O 0.85 1.61 0.90", "O 0.86 -1.61 0.91", "O -0.93 1.61 -1.04", "O -0.93 -1.60 -1.04", "O -1.93 0.00 1.05", "O 1.92 0.00 -1.16"]}, "Bader_charges_and_volumes_in_HSE06": "Zn +1.41 e and 9.0 Å³; the perfect host's Ga +1.99 e and 8.0 Å³; the perfect host's In +1.98 e and 11.6 Å³; the perfect host's O -1.33 e and 13.1 Å³; the perfect host's Zn +1.35 e and 9.8 Å³", "elastic_dipole_eV": {"HSE06": [-5.5, -2.6, 0.2, 0.0, -3.9, 0.0], "DD-r²SCAN": [-5.2, -1.9, 1.5, 0.0, -3.7, 0.0], "HSEsol": [-6.4, -4.1, -1.5, 0.0, -3.4, 0.0]}, "relaxation_volume_Å3": {"HSE06": -1.7, "DD-r²SCAN": -0.9, "HSEsol": -2.9}, "relaxation_volume_with_the_Fermi_level_at_the_conduction_band_Å3": {"HSE06": 2.0, "DD-r²SCAN": 2.8, "HSEsol": 0.7}, "slopes_of_the_formation_energy": {"meV_per_%_of_biaxial_strain": {"(0 0 1)": {"HSE06": 86, "DD-r²SCAN": 92, "HSEsol": 89}}, "meV_per_%_of_strain_under_uniaxial_stress": {"[1 0 0]": {"HSE06": 42, "DD-r²SCAN": 47, "HSEsol": 39}}}}, {"charge": 0, "net_spin_μB": 1, "structure_in_HSE06": {"point_group_within_0.04_Å": "2/m", "in_words": "One Zn has 4 O at 2.04 Å and 2 O at 2.28 Å, and lies on a site of In, which in the perfect crystal has 6 neighbours at a mean 2.19 Å. The largest moments, in μB, are 0.19 on O, 0.19 on O, 0.19 on O and 0.18 on O.", "nearest_atoms_Å": ["Zn 0.00 0.00 0.00", "O -0.92 1.54 -0.97", "O 0.93 1.54 0.97", "O -0.93 -1.54 -0.97", "O 0.92 -1.54 0.97", "O 1.97 0.00 -1.15", "O -1.97 0.00 1.15"]}, "Bader_charges_and_volumes_in_HSE06": "Zn +1.45 e and 8.9 Å³", "elastic_dipole_eV": {"HSE06": [-5.7, -7.9, -3.3, 0.0, -2.1, 0.0], "DD-r²SCAN": [-6.4, -9.0, -3.6, 0.0, -2.2, 0.0], "r²SCAN": [-6.8, -7.5, -5.3, 0.0, -1.4, 0.0], "HSEsol": [-6.5, -8.6, -4.0, 0.0, -2.1, 0.0]}, "relaxation_volume_Å3": {"HSE06": -4.6, "DD-r²SCAN": -4.8, "r²SCAN": -5.7, "HSEsol": -5.0}, "slopes_of_the_formation_energy": {"meV_per_%_of_biaxial_strain": {"(0 0 1)": {"HSE06": 95, "DD-r²SCAN": 111, "r²SCAN": 78, "HSEsol": 104}}, "meV_per_%_of_strain_under_uniaxial_stress": {"[1 0 0]": {"HSE06": 15, "DD-r²SCAN": 16, "r²SCAN": 19, "HSEsol": 16}}}}, {"charge": -1, "net_spin_μB": 0, "structure_in_HSE06": {"point_group_within_0.1_Å": "2/m", "in_words": "One Zn has 6 O at 2.10 to 2.22 Å, and lies on a site of In, which in the perfect crystal has 6 neighbours at a mean 2.19 Å.", "nearest_atoms_Å": ["Zn 0.00 0.00 0.00", "O -1.85 0.00 0.98", "O 1.85 0.00 -0.98", "O -0.95 -1.65 -1.14", "O -0.95 1.65 -1.13", "O 0.95 1.65 1.14", "O 0.95 -1.65 1.14"]}, "Bader_charges_and_volumes_in_HSE06": "Zn +1.38 e and 9.3 Å³", "elastic_dipole_eV": {"HSE06": [-5.9, -3.7, -5.1, 0.0, 0.5, 0.0], "DD-r²SCAN": [-6.6, -4.4, -5.5, 0.0, 0.6, 0.0], "r²SCAN": [-6.9, -4.8, -6.2, 0.0, 0.8, 0.0], "HSEsol": [-6.5, -4.3, -5.7, 0.0, 0.6, 0.0]}, "relaxation_volume_Å3": {"HSE06": -4.7, "DD-r²SCAN": -4.7, "r²SCAN": -5.5, "HSEsol": -4.8}, "relaxation_volume_with_the_Fermi_level_at_the_conduction_band_Å3": {"HSE06": -8.4, "DD-r²SCAN": -8.4, "r²SCAN": -8.7, "HSEsol": -8.4}, "slopes_of_the_formation_energy": {"meV_per_%_of_biaxial_strain": {"(0 0 1)": {"HSE06": 30, "DD-r²SCAN": 42, "r²SCAN": 40, "HSEsol": 38}}, "meV_per_%_of_strain_under_uniaxial_stress": {"[1 0 0]": {"HSE06": 26, "DD-r²SCAN": 30, "r²SCAN": 28, "HSEsol": 28}}}}], "levels": [{"transition": "(+1/0)", "above_the_valence_band_eV": {"HSE06": 0.15, "DD-r²SCAN": 0.7, "HSEsol": 0.06}, "growth_of_its_distance_from_the_valence_band_meV_per_GPa": {"HSE06": -18, "DD-r²SCAN": -25, "HSEsol": -13}, "growth_of_its_distance_from_the_conduction_band_meV_per_GPa": {"HSE06": 41, "DD-r²SCAN": 48, "HSEsol": 36}}, {"transition": "(0/-1)", "notes": ["These charges' lowest forms are different centres, on unlike sites. So this level and its shifts hold only if the defect can move from one to the other."], "above_the_valence_band_eV": {"HSE06": 0.53, "DD-r²SCAN": 0.95, "r²SCAN": 0.19, "HSEsol": 0.52}, "growth_of_its_distance_from_the_valence_band_meV_per_GPa": {"HSE06": 0, "DD-r²SCAN": 1, "r²SCAN": 1, "HSEsol": 1}, "growth_of_its_distance_from_the_conduction_band_meV_per_GPa": {"HSE06": 23, "DD-r²SCAN": 22, "r²SCAN": 18, "HSEsol": 22}}], "agreement_of_the_methods": "Each of the defect's volumes and slopes has 3 to 4 methods. Of the 14 that aren't close to zero, they agree on every sign, and their range is a median 21% of the largest size. They agree on the order of the charges' volumes.", "series_in_HSE06": {"hydrostatic_pressure": {"volume_change_%": [-1.5, 0.0, 1.5], "pressure_GPa": [2.68, 0.0, -2.45], "band_gap_eV": [3.092, 3.032, 2.974], "charge_+1": {"change_in_formation_energy_meV": [-36, 0, 22], "the_same_at_the_conduction_band_meV": [24, 0, -36], "mean_distance_from_Zn_to_its_6_nearest_O_Å": [2.115, 2.127, 2.139]}, "charge_0": {"change_in_formation_energy_meV": [-78, 0, 70], "mean_distance_from_Zn_to_its_6_nearest_O_Å": [2.109, 2.121, 2.134]}, "charge_-1": {"change_in_formation_energy_meV": [-78, 0, 71], "mean_distance_from_Zn_to_its_6_nearest_O_Å": [2.165, 2.177, 2.189]}, "(+1/0)_above_the_valence_band_eV": [0.109, 0.151, 0.199], "(0/-1)_between_different_centres_above_the_valence_band_eV": [0.528, 0.528, 0.529]}, "biaxial_strain_on_(0 0 1)": {"strain_%": [-2.0, -1.0, 0.0, 1.0, 2.0], "stress_GPa": [-5.47, -2.64, 0.0, 2.47, 4.77], "volume_change_per_unit_strain": 0.71, "band_gap_eV": [3.303, 3.166, 3.032, 2.904, 2.783], "rise_of_the_valence_top_beyond_its_mean_slope_meV": [0, 0, 0, -1, -5], "charge_+1": {"change_in_formation_energy_meV": [-217, -97, 0, 78, 135], "the_same_at_the_conduction_band_meV": [54, 36, 0, -50, -114], "mean_distance_from_Zn_to_its_6_nearest_O_Å": [2.094, 2.111, 2.127, 2.143, 2.157]}, "charge_0": {"change_in_formation_energy_meV": [-231, -105, 0, 86, 154], "mean_distance_from_Zn_to_its_6_nearest_O_Å": [2.088, 2.104, 2.121, 2.139, 2.157]}, "charge_-1": {"change_in_formation_energy_meV": [-106, -41, 0, 23, 32], "mean_distance_from_Zn_to_its_6_nearest_O_Å": [2.149, 2.164, 2.177, 2.189, 2.2]}, "(+1/0)_above_the_valence_band_eV": [0.138, 0.143, 0.151, 0.159, 0.17], "(0/-1)_between_different_centres_above_the_valence_band_eV": [0.653, 0.593, 0.528, 0.465, 0.407]}, "uniaxial_stress_along_[1 0 0]": {"strain_%": [-1.0, 0.0, 1.0], "stress_GPa": [-1.73, 0.0, 1.7], "volume_change_per_unit_strain": 0.24, "band_gap_eV": [3.063, 3.032, 3.002], "charge_+1": {"change_in_formation_energy_meV": [-45, 0, 38], "the_same_at_the_conduction_band_meV": [-15, 0, 8], "mean_distance_from_Zn_to_its_6_nearest_O_Å": [2.121, 2.127, 2.134]}, "charge_0": {"change_in_formation_energy_meV": [-18, 0, 12], "mean_distance_from_Zn_to_its_6_nearest_O_Å": [2.115, 2.121, 2.128]}, "charge_-1": {"change_in_formation_energy_meV": [-28, 0, 24], "mean_distance_from_Zn_to_its_6_nearest_O_Å": [2.174, 2.177, 2.18]}, "(+1/0)_above_the_valence_band_eV": [0.179, 0.151, 0.125], "(0/-1)_between_different_centres_above_the_valence_band_eV": [0.518, 0.528, 0.54]}}, "run_times": ["HSE06 relaxation and search for lower states of the perfect supercell, in the DFT code (168 atoms): 39 s on one H100.", "HSE06 relaxation and search for lower states, in the DFT code (168 atoms): 76 s on one H100.", "HSE06 relaxations and searches for lower states under strain of the perfect supercell, in the DFT code, 3 runs (168 atoms): 62 to 110 s each on one H200.", "HSE06 relaxations and searches for lower states under strain, in the DFT code, 2 runs (168 atoms): 217 to 346 s each on one H100.", "HSE06 relaxation and search for lower states, in the DFT code, 2 runs (168 atoms): 32 to 55 s each on one H200.", "HSE06 relaxations and searches for lower states under strain, in the DFT code (168 atoms): 210 s on one H200.", "DD-r²SCAN relaxation and search for lower states of the perfect supercell, in the DFT code (168 atoms): 48 s on one H200.", "DD-r²SCAN relaxation and search for lower states, in the DFT code (168 atoms): 83 s on one H200.", "DD-r²SCAN relaxation and search for lower states, in the DFT code, 2 runs (168 atoms): 41 to 82 s each on one H100.", "r²SCAN relaxation and search for lower states of the perfect supercell, in the DFT code (168 atoms): 88 s on 16 vCPUs (AMD EPYC).", "r²SCAN relaxation and search for lower states, in the DFT code, 3 runs (168 atoms): 88 to 628 s each on 16 vCPUs (AMD EPYC).", "HSEsol relaxation and search for lower states of the perfect supercell, in the DFT code (168 atoms): 53 s on one H200.", "HSEsol relaxation and search for lower states, in the DFT code, 3 runs (168 atoms): 44 to 84 s each on one H200."]}